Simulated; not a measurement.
{"formula": "Y3Pd2Sn4", "space_group": "C2/m", "property": "orbital make-up of the electronic states", "method": {"name": "r²SCAN, with Löwdin's projections of the states", "program": "our DFT code", "known_error": "In our tests on 61 crystals, our DFT code and VASP agreed within 0.05 eV on a centre and 1 point on a share nine times in ten, but another choice of orbitals often changes a share by 10 to 60% of itself, and typically moves a centre by 0.1 eV, or by 0.3 for an early metal's d and 0.7 for a metal's p."}, "notes": ["Our DFT code projects the states on free atoms' orbitals, made orthogonal by Löwdin's method, and our own script averages over energy, so counts and shares are approximate.", "A shell's centre is the mean energy of the middle 80% of its filled states, over all its element's atoms, and its marks are the means around their 10% and 90% points. Its count includes its share of the bonds, so a formally empty shell has one too.", "Energies are from the Fermi level, and states are counted down to −12 eV, or −17 for Y 4d, Sn 5s and Sn 5p. A shell may have gaps between its marks, so its centre is a mean and needn't be a level. Weight in a distant band can pull a mark far out, and the centre too.", "Densities of states are of both spins, and are converged to about 5%, except beside narrow peaks and in dips. Those at the Fermi level are averaged over about 0.1 eV, so beside a steep edge they take in its tail.", "The rest of the states lies in shells that aren't named, such as most elements' outer s, or in no orbital, as between the atoms. Most metals' empty p shells aren't projected on, so their neighbours' counts and shares take in part of that weight.", "The d shell of Y is wide enough to take in part of the neighbours' states, so its weight in the filled states and at the Fermi level can be too high.", "These states are calculated without spin–orbit coupling, which would split Sn 5p."], "caution": "The crystal's structure or ground state is in some doubt; see the notes after the results.", "structure": {"cell": {"a": 11.275, "b": 4.735, "c": 8.702, "beta": 111.74}, "sites": [["Y", "2a", 0, 0, 0], ["Y", "4i", 0.328, 0, 0.3466], ["Pd", "4i", 0.4485, 0, 0.7628], ["Sn", "4i", 0.0663, 0, 0.3917], ["Sn", "4i", 0.3087, 0, 0.96]], "relaxed_in": "r²SCAN", "starting_structure": "a guess, made by putting other elements into a known structure and scaling its cell"}, "values": {"filled_shells": {"Y 4d": {"electrons_per_atom": 2.1, "centre_eV": -2.4, "lower_mark_eV": -6.8, "upper_mark_eV": -0.4}, "Pd 4d": {"electrons_per_atom": 9.3, "centre_eV": -3.4, "lower_mark_eV": -4.4, "upper_mark_eV": -2.0}, "Sn 5s": {"electrons_per_atom": 1.3, "centre_eV": -7.89, "lower_mark_eV": -9.7, "upper_mark_eV": -3.5}, "Sn 5p": {"electrons_per_atom": 2.9, "centre_eV": -2.86, "lower_mark_eV": -5.8, "upper_mark_eV": -0.8}}, "states_at_the_fermi_level_per_eV_per_atom": 0.57, "mean_states_per_eV_per_atom_in_ranges_from_the_fermi_level": {"−1.5 to 0 eV": 0.51, "−0.3 to 0 eV": 0.43, "0 to 0.3 eV": 0.54, "0 to 1.5 eV": 0.39}, "shares_at_the_fermi_level_percent": {"Y 4d": 51, "Sn 5p": 29, "Pd 4d": 13, "Sn 5s": 3, "the rest": 5}, "states_at_the_fermi_level_per_eV_per_atom_of_its_element": {"Y 4d": 0.87, "Pd 4d": 0.32, "Sn 5s": 0.036, "Sn 5p": 0.37}}, "ground_state": {"method": "r²SCAN", "program": "our DFT code", "energy_above_hull_meV_per_atom": 75, "magnetic_order": "none"}, "notes_on_the_results": {"notes": ["Within 1.5 eV of the Fermi level the density of states, per eV and atom and averaged over about 0.1 eV, is highest (0.67) at −1.15 eV. Within 1.5 eV of the Fermi level it is lowest (0.26) at +0.60 eV.", "The remaining notes are on the crystal's structure and ground state.", "The crystal's relaxation moved far from the starting structure."]}, "run_times": {"this_property": ["Our DFT code, r²SCAN single point with density of states (9 atoms, 320 k-points, 1,800-point k-mesh for the density of states): 57 s on 16 vCPUs (Intel Xeon)."]}}